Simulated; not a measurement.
{"reaction": "HfCp2Cl2 + C6H5OH → Hf(OC6H5)CpCl2 + CpH", "site": "C6H5OH stands for a phenolic hydroxyl. The surface is an oxidised carbon mask, or a resist.", "what": "Exchange. It breaks Hf–C and H–O, and makes Hf–O and H–C.", "abbreviations": {"CpH": "cyclopentadiene, C5H6", "Cp": "cyclopentadienyl, C5H5"}, "about": "In area-selective deposition, unwanted growth often starts at a few sites or flaws of the surface that should stay bare. This is one first reaction at such a site, of a precursor, a fragment of one, an inhibitor, a co-reactant or a by-product. The second reactant is a small molecule that stands for one site of a surface, and its other groups only cap the bonds that would go on into the solid. It's free in the gas, so it lacks the solid's stiffness, crowding and neighbouring sites, and a cap that bends round and binds can set a value or a trend. Each molecule is taken as a monomer, though some dimerise, as many of Al's do. The entropies and rates are those of two free molecules, so they don't give a chance of sticking to a surface. The reaction was listed by rule, so the same pair may react faster in another way, and its molecules may never have been made. A complex may be held by a cap, and needn't be the lowest. Formulas show which atoms were joined at the start, and no multiple bonds.", "method": {"program": "PySCF 2.15.1, in Gaussian basis sets with density fitting. Elements beyond Kr have scalar-relativistic core potentials, and lighter ones no relativity.", "search": "The learned potential OrbMol-v2 searched each molecule's shapes, conformers and spins. It sought the path from random guesses with the bonds half made, and by drawing the free molecules together, and followed each saddle down on both sides. Isomers of one complex are taken to interconvert freely.", "structures": "The lowest few forms of each molecule and the lowest path's saddles were relaxed in ωB97X-D3(BJ), in def2-TZVP with def2-SVP on C and H. So were that path's intermediates, and the reactants' complex and the deepest one where the potential binds them by over 34 kJ/mol, in one whole spin. That functional also gave the harmonic vibrations (by finite differences), the dipoles, the Mayer bond orders and the Hirshfeld charges, whose free atoms are spherical, spin-restricted Hartree–Fock ones.", "energies": "Single points on those structures in def2-TZVPD, with no counterpoise correction. ωB97M-V is the main method, and each molecule has the spin that is lowest in it. Open shells are unrestricted, and so is a singlet saddle, pair's complex or molecule with a partly filled d shell, where ωB97X-D3(BJ) finds that lower. Those states were tested for stability only in that functional, from which the others start. The d⁰ molecules of Cr, Ru and Os were tested too, unless a doubt says otherwise, but are taken as open shells only where all four functionals prefer that by 8 kJ/mol or more, since exact exchange favours it. Other singlet molecules are restricted and untested. r²SCAN has no exact exchange, and usually puts barriers too low. Spin–orbit coupling is left out, but for the levels of free O, OH and halogen atoms, which are from separate first-order PBE0 runs in our DFT code.", "thermal_terms": "Ideal gases at 1 bar, of rigid rotors with unscaled harmonic vibrations, each in one conformer. The entropy of modes under about 100 cm⁻¹ is damped by Grimme's formula. All the methods share these terms.", "rates": "Transition-state theory from the free reactants over each saddle, with Eckart's tunnelling. That is in series with their meeting, as hard spheres 5 Å across, and with the products' parting, by detailed balance with such a meeting (or for a single product, with its falling apart at kT/h). They're forward rates, in the limit of high pressure, with any complex in a steady state. An error of 10 kJ/mol changes one eightfold at 300 °C. The shared entropies' error can be tenfold too, and isn't in the spread."}, "known_errors": ["Against measurements on small molecules, ωB97M-V missed three of our five marks. Its reaction enthalpies are off by 7 kJ/mol on average (8%) in 27 cases with no transition metal, which passed, and by 20 (24%) in 14 with one, which missed. Its 16 rates of abstraction are off threefold on average, which passed. Its 12 other rates are off twentyfold, and their changes between like cases by 106%, which missed. The worst are its only two of transition metals: Ti(NMe2)4 with NH3 is ten million times too slow, for no known reason, and Fe(CO)4 with H2, which changes spin, 20,000 times too fast. Its 20 activation energies are off by 7 kJ/mol (42%), which missed. In that order CCSD(T), which lacks that Ti case, is off by 6%, 16%, elevenfold, eightfold and 21%. Four more cases have no calculated rate. Nearly all the rates are of silanes and germanes, and none is of Mo, W, Ru, Rh or Ir, nor of an exchange between centres, a silylation, an addition to an oxo or a transfer of O.", "In 47 random cases with a rate, most of them small, a separate search from other random starts gave one over ten times higher in 1 (2%), by 300,000 times, and over ten times lower in 2.", "DFT refines only the potential's lowest saddle for a stage, unless that fails. ", "No site's model was checked against a measurement on a surface. So a small difference between two sites may be chance."], "molecules": {"HfCp2Cl2": {"spin": "singlet", "reacting_bonds": ["Hf–C 2.48 Å, order 0.39; summed over that group's 5 donor atoms, 1.80"], "charges_e": ["Hf +0.51"], "dipole_D": 4.73, "symmetry_number": 2}, "C6H5OH": {"spin": "singlet", "reacting_bonds": ["H–O 0.96 Å, order 0.96"], "dipole_D": 1.35, "symmetry_number": 1}, "Hf(OC6H5)CpCl2": {"spin": "singlet", "reacting_bonds": ["Hf–O 1.93 Å, order 1.05"], "charges_e": ["Hf +0.62"], "dipole_D": 4.39, "symmetry_number": 1}, "CpH": {"spin": "singlet", "reacting_bonds": ["H–C 1.11 Å, order 0.92"], "dipole_D": 0.49, "symmetry_number": 2}}, "reaction_enthalpy_at_298_K_kJ_mol": {"ωB97M-V": -3.1, "PW6B95-D3(BJ)": 6.1, "PBE0-D3(BJ)": -2.3, "r²SCAN-D4": -13.7, "range": "19.8 kJ/mol, of values near zero", "signs": "differ"}, "of_which_zero_point_kJ_mol": -7.4, "reaction_entropy_at_298_K_J_mol_K": 14.6, "ωB97M-V_reaction_free_energy_at_1_bar_kJ_mol": {"100 °C": -7.6, "200 °C": -7.6, "300 °C": -7.3, "400 °C": -6.8}, "paths": [{"whole_spin": "singlet", "tries": 208, "path": "The lowest found. A lower one may exist.", "stages": [{"saddle_between": "the reactants' complex and the products' complex, by descents on the potential, whose saddle is like this one", "imaginary_mode_cm-1": "1286i", "enthalpy_over_the_free_reactants_at_298_K_kJ_mol": {"ωB97M-V": 66.4, "PW6B95-D3(BJ)": 74.6, "PBE0-D3(BJ)": 60.3, "r²SCAN-D4": 49.2, "range": "25.4 kJ/mol, 41% of their mean size", "signs": "agree"}, "of_which_zero_point_kJ_mol": -13.6, "entropy_at_298_K_J_mol_K": -188.0, "parting": ["Hf–C 2.63 Å, order 0.37; summed over that group's 5 donor atoms, 0.66", "H–O 1.24 Å, order 0.37"], "forming": ["Hf–O 2.11 Å, order 0.61", "H–C 1.39 Å, order 0.47"], "charge_on_the_first_reactants_atoms_e": 0.0, "structure_Å": "Hf 0.00 0.00 0.00; C -0.68 -2.24 -0.78; H -0.64 -3.05 -0.04; C 0.39 -1.85 -1.63; H 1.38 -2.29 -1.66; C -0.05 -0.73 -2.38; H 0.54 -0.18 -3.11; C -1.39 -0.45 -2.01; H -2.01 0.37 -2.39; C -1.78 -1.38 -1.02; H -2.74 -1.40 -0.49; C -0.70 3.69 -1.32; H -1.53 4.32 -1.66; C -0.04 2.74 -2.06; H -0.24 2.47 -3.10; C 0.95 2.13 -1.21; H 1.76 1.47 -1.55; C 0.92 2.76 0.04; H 1.59 2.56 0.88; C -0.19 3.66 0.04; H -0.39 4.42 0.80; Cl 2.36 -0.28 0.38; Cl -0.48 -0.92 2.15; O -1.50 1.43 0.41; H -1.01 2.57 0.32; C -2.87 1.36 0.43; C -3.52 0.77 1.52; H -2.92 0.37 2.34; C -4.91 0.69 1.53; H -5.41 0.23 2.38; C -5.66 1.20 0.47; H -6.75 1.14 0.48; C -5.00 1.80 -0.61; H -5.58 2.21 -1.44; C -3.61 1.88 -0.63; H -3.08 2.34 -1.47"}], "lowest_complexes_found": [{"what": "the reactants' complex", "enthalpy_over_the_free_reactants_at_298_K_kJ_mol": {"ωB97M-V": -37.7, "PW6B95-D3(BJ)": -36.3, "PBE0-D3(BJ)": -35.5, "r²SCAN-D4": -32.3, "range": "5.4 kJ/mol, 15% of their mean size", "signs": "agree"}, "entropy_at_298_K_J_mol_K": -177.4, "parting": ["Hf–C 2.47 Å, order 0.41; summed over that group's 5 donor atoms, 1.88", "H–O 0.97 Å, order 0.94"], "forming": ["Hf–O 4.68 Å, order 0.00", "H–C 3.37 Å, order 0.00"], "charge_on_the_first_reactants_atoms_e": 0.03}]}], "rates": {"°C": [100, 200, 300, 400], "log10_rate_constant_cm3_per_molecule_and_s": {"ωB97M-V": [-25.1, -23.3, -22.1, -21.2], "PW6B95-D3(BJ)": [-26.3, -24.2, -22.8, -21.8], "PBE0-D3(BJ)": [-24.3, -22.7, -21.5, -20.7], "r²SCAN-D4": [-22.7, -21.4, -20.5, -19.8], "range": [3.6, 2.8, 2.3, 2.0]}, "ωB97M-V_log10_chance_per_collision": [-15.5, -13.8, -12.6, -11.7], "ωB97M-V_limited_at_300_°C_by": "a saddle", "ωB97M-V_tunnelling_factor_at_the_highest_saddle": [3.4, 2.0, 1.6, 1.4]}, "doubts": ["Some of these results are doubtful; see the notes after them."], "notes_on_the_results": {"doubts": ["On the potential the singlet saddle's descent towards the reactants stops in a strained form, about 41 kJ/mol over them. The way between the two wasn't sought, so the barrier may be higher."]}, "run_times": ["search over shapes, conformers and spins, with the learned potential OrbMol-v2, 3 runs (11 to 23 atoms): 20 to 182 s each on 4 vCPUs (AMD EPYC).", "ωB97X-D3(BJ) relaxations and vibrations, and single points in four functionals, in PySCF, 2 runs (23 to 25 atoms): 2,091 to 5,355 s each on 16 vCPUs (AMD EPYC).", "ωB97X-D3(BJ) relaxations and vibrations, and single points in four functionals, in PySCF, 2 runs (11 to 13 atoms): 154 to 454 s each on 4 vCPUs (AMD EPYC, Intel Xeon).", "search over shapes, conformers and spins, with the learned potential OrbMol-v2 (25 atoms): 167 s on 16 vCPUs (AMD EPYC).", "search for a reaction's path, with the learned potential OrbMol-v2, 2 runs (36 atoms): 2,109 to 2,320 s each on 16 vCPUs (AMD EPYC).", "ωB97X-D3(BJ) saddle search and vibrations, and single points in four functionals, in PySCF (36 atoms): 6,648 s on 32 vCPUs (Intel Xeon).", "ωB97X-D3(BJ) relaxation of a complex, its vibrations, and single points in four functionals, in PySCF (36 atoms): 8,850 s on 32 vCPUs (AMD EPYC)."]}